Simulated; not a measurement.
{"film": "amorphous In–Ta oxide (In:Ta = 5:1)", "defect": "one H in an oxygen vacancy", "series": "Single H atoms in oxygen vacancies in amorphous In–Ta oxide (In:Ta = 5:1), from site to site", "method": "Plane-wave PAW DFT in our DFT code, at the one k-point (¼, ¼, ¼) and at the film's own fixed lattice. r²SCAN found the structures, with the middle of a smooth cutoff at 330 eV in the searches and then at 540 eV. HSE06, DD-PBE0 and HISS are single points at those structures, at 510 eV. DD-PBE0 has 1/ε∞ = 0.243 of exact exchange, by the film's calculated ε∞, and HISS is a double range-separated hybrid. An even number of electrons was relaxed without spin, and then tested for a lower magnetic state in r²SCAN, but in the hybrids' single points only at saddles with a narrow gap, and where Ta has about a fifth or more of r²SCAN's highest filled level. \"HSE06, relaxed\" is no single point, but has each structure converged again in HSE06. At each charge DFT relaxed starting structures about the site, and for a full shell that stayed there a learned potential proposed more. The lowest form at the site was taken, which needn't be the lowest in the cell. Where hops were searched, it then settled, step by step, into any lower minimum that it reaches with its electrons kept, either over less than 0.2 eV or, if that minimum is no hop away, by a way no higher than its lowest hop. Values are for the settled form unless they say otherwise. No search was made for single electrons on one or two Ta ions, which r²SCAN may not hold. Only forms with the H on metal were searched, and a hydroxyl beside trapped electrons may lie lower, as one did by 1.1 eV in r²SCAN in a cell of amorphous SnO₂. Further electrons count as the defect's if a metal within 4.2 Å of the H has a good share of them, so their trap may be a new bond beside it. Some starts at −1 moved metals, an O or the H by 1 to 3 Å to make room for one, and how fast such a form arises is unknown. The learned potential followed up only the first round of those starts, and only where that gave a new or lower form. A hop moves an O or H by over 1.5 Å to another site, or changes what an H is bonded to. It keeps any trapped electrons at every minimum and saddle on its way, and in r²SCAN has a barrier back of at least 0.15 eV. Its barrier is r²SCAN's highest saddle over the start, with no zero-point energy or correction for images. Where it has several, those within 0.1 eV of that one were tested too, and some lower ones, as where its prefactor is large. Its rate adds the waiting time over any of them that lengthens the wait by a quarter or more in some method. An untested one may still be the slowest. A rate is along that one way, and counts no time in any minimum but the start. A hop's end may fall further. A single hop may be undone, so these aren't the activation energies of diffusion. Climbing-image nudged elastic bands (NEBs) ran towards the likeliest neighbouring minima. A saddle was sought at each hump, and any that converged was relaxed down both sides, until saddles, or NEBs with no hump, joined the two ends, or a few rounds had run. The lowest hops found are given, with each sort of end in turn. Rates are from harmonic transition-state theory with quantum modes and no thermal expansion, times Skodje and Truhlar's tunnelling factor for a parabolic barrier. A prefactor is one saddle's rate divided by exp(−barrier/kT), so it includes the zero-point energy, which the barrier leaves out. Every method's rate has r²SCAN's prefactor, in which any other mode within 15 cm⁻¹ of zero counts as 15. The modes are the whole cell's, at the lower cutoff. Structures and charges are r²SCAN's. A metal counts as bonded to O and to H within 2.65 and 2.45 Å for In and 2.6 and 2.3 Å for Ta. A bond to O is broken or made if it passes that by 0.15 Å on both sides. Coordinates are in Å from the O, the vacant site, the H or the middle of two H.", "film's_making": "The film is modelled by 6 cubic and periodic cells of 160 atoms, with no surface and no hydrogen of their own. They're fully oxidised (In at +3, Ta at +5), so no cation dopes them, and they have no carriers. A learned potential cooled each from a melt, at 30 K/ps from 1,900 to 700 K, at no pressure. Its cations began mixed at random, and cells so small can't show whether they would separate. r²SCAN relaxed the cells to zero pressure, though a cube keeps a shear stress, mostly of 1 to 2 GPa, and aged them: it put a vacancy (neutral, and +2) or a proton at each O, or a hydride beside each metal atom, relaxed, undid that and relaxed again, and kept forms that were over 0.04 eV lower with no O–O or metal–metal bond. A wider search can still find lower ones. A sputtered or ALD film isn't made so, and its structure may differ.", "known_errors": "A random sample of defects was repeated, across some tens of amorphous oxides of In or Sn with various other cations. At the same structures, 55 r²SCAN barriers differed in VASP by 0.04 eV (root mean square; 5% of their mean). Against the RPA at the same structures, 227 barriers differed by 14% of their mean in r²SCAN, 8% in HSE06, 7% in DD-PBE0 and 18% in HISS (root mean squares). On average r²SCAN's were 7% lower, and HISS's 7% higher. The following tests are of the same methods in amorphous In–Ga–Zn oxides, and not in this film. At 34 sites r²SCAN's search was repeated with twice the effort and another seed. Of their 50 lowest barriers, 37 stayed within 0.05 eV. The rest moved by a median of 24%, and three several-fold, mostly as the defect began in another form. At the full cutoff and with opposite finite differences, 12 hops' r²SCAN prefactors moved by 0.08 of a decade (root mean square; 20%), but the harmonic approximation itself wasn't tested. Converged again in cells eight times as large, in r²SCAN at the lower cutoff, 61 barriers moved by 0.10 eV (root mean square; 12% of their mean), and most where the defect rearranges the film widely. Nine more had saddles whose filled level lay over r²SCAN's conduction edge or within 0.3 eV of it, and at least four of those ionised. Even with their electrons kept at the defect, the nine fell by 25% on average (17% in HSE06 at those structures), and two by over 75%.", "lab_check": "Nothing that this method gives for defects in this film has been checked against measurements. Against six measured amorphous oxides with Sn or Mg, HSE06's gaps were on average 31% too narrow, and HISS's and DD-PBE0's 12 and 15% off (root mean squares). What follows is of the same method in oxides of In, Ga and Zn alone. We found no measured barrier or rate that is known to be this defect's, so these values are unchecked. Models of films' anneals and transistors' drift that were built on like calculations have missed their tests against measurements.", "cell": {"atoms": "In50 Ta10 O100", "side_Å": 12.79, "film's_density_g/cm³": 7.25}, "site": "cell 1, site 140 (In2Ta), an O that was chosen at random, apart from its cell's others", "charges": [{"charge": "+1", "start": {"vacant_O_site_in_the_perfect_film": {"its_metals_(and_how_many_O_each_has)": "Ta at 1.96 Å (6 O), In at 2.12 Å (6 O), In at 2.17 Å (6 O)", "Bader_charge_e": -1.27, "electron's_potential_energy_over_the_mean_at_O_eV": -0.12}, "hydrogen_is": "H on metal", "hydrogen": [{"nearest_O_Å": 2.662, "its_metals": "In at 1.98 Å (5 O), Ta at 2.14 Å (5 O), In at 2.30 Å (5 O)", "Bader_charge_e": -0.53}]}, "search": "36 relaxations at neighbouring places, 29 NEBs and 39 saddles", "ionising": "It can give electrons to the conduction band, as it becomes a hydroxyl. In r²SCAN the lowest such way found has its top 1.79 eV over the start. That is only an upper bound, and has no rate, since the band lies well over its true edge at this k-point.", "hops": [{"hop": "H moves among the metals", "saddles_on_the_way": 1, "H_moves_Å": [2.55], "film's_change": {"furthest_move": "O by 2.57 Å", "move_over_0.5_Å": "3 O and 1 In", "bonds_broken": "4 In–O", "bonds_made": "4 In–O and 1 Ta–O"}, "saddle": {"its_unstable_mode_moves_most": "O", "hydrogen": [{"nearest_O_Å": 2.413, "its_metals": "In at 1.99 Å (4 O), Ta at 2.00 Å (5 O)", "Bader_charge_e": -0.54}], "moving_O's_metals": "In at 1.99 Å (4 O), In at 2.06 Å (5 O)", "atoms_within_3.5_Å_of_the_moving_O_xyz": "O 0.00 0.00 0.00; In -0.43 0.69 1.82; In -1.61 0.64 -1.11; H -1.63 -0.90 1.80; O -0.34 0.09 -2.62; O 0.25 -2.76 -0.59; O 2.80 0.03 -0.68; In 1.64 0.20 -2.38; In 2.36 -1.61 0.90; In 2.34 2.06 0.07; Ta -1.12 -2.71 1.10; O 2.14 -0.13 2.30; O 0.92 2.58 1.60; O -1.29 2.75 -1.12; O 0.58 -2.43 2.12; O -1.95 2.14 1.71", "imaginary_wavenumber_cm⁻¹": 136}, "end": {"hydrogen_is": "H on metal", "hydrogen": [{"nearest_O_Å": 2.474, "its_metals": "In at 1.79 Å (5 O), In at 2.12 Å (4 O)", "Bader_charge_e": -0.41}]}, "end_over_the_start_eV": {"r²SCAN": -0.87, "HSE06": -0.89, "DD-PBE0": -0.89, "HISS": -0.95, "HSE06, relaxed": -0.88}, "barrier_eV": {"r²SCAN": 0.66, "HSE06": 0.72, "DD-PBE0": 0.71, "HISS": 0.79, "HSE06, relaxed": 0.72}, "barrier's_range_across_methods": {"eV": 0.14, "percent_of_their_mean": 19}, "zero-point_change_eV": -0.01, "rates": {"100 °C": {"prefactor_THz": 39.0, "log10_of_the_rate_per_second": {"r²SCAN": 4.7, "HSE06": 3.9, "DD-PBE0": 4.0, "HISS": 2.9, "HSE06, relaxed": 3.9}, "range_in_decades": 1.9, "H's_rate_over_D's": 0.9}, "250 °C": {"prefactor_THz": 43.0, "log10_of_the_rate_per_second": {"r²SCAN": 7.3, "HSE06": 6.7, "DD-PBE0": 6.8, "HISS": 6.0, "HSE06, relaxed": 6.7}, "range_in_decades": 1.3, "H's_rate_over_D's": 0.9}, "400 °C": {"prefactor_THz": 45.0, "log10_of_the_rate_per_second": {"r²SCAN": 8.8, "HSE06": 8.3, "DD-PBE0": 8.3, "HISS": 7.7, "HSE06, relaxed": 8.3}, "range_in_decades": 1.0, "H's_rate_over_D's": 1.0}}}, {"hop": "from H on metal to a hydroxyl", "saddles_on_the_way": 1, "H_moves_Å": [2.64], "film's_change": {"furthest_move": "In by 1.32 Å", "move_over_0.5_Å": "2 In and 4 O", "bonds_broken": "5 In–O", "bonds_made": "5 In–O"}, "saddle": {"its_unstable_mode_moves_most": "H", "hydrogen": [{"nearest_O_Å": 1.419, "next_O_Å": 2.68, "between_those_O_Å": 2.74, "nearest_O's_metals": "Ta at 2.05 Å (5 O), In at 2.20 Å (6 O)", "its_metals": "In at 1.92 Å (3 O), Ta at 2.14 Å (5 O)", "Bader_charge_e": -0.01}], "atoms_within_3.5_Å_of_the_moving_H_xyz": "H 0.00 0.00 0.00; O -0.09 -1.38 0.33; In 0.73 1.74 -0.36; Ta 1.03 -1.27 -1.39; O 2.54 -0.83 -0.17; O -0.48 -1.02 -2.59; In -2.12 -1.56 1.15; O 1.67 1.95 1.51; In -0.12 1.33 2.79; O -1.99 0.28 2.39; O -3.14 -0.79 -0.54; O -2.56 2.20 0.19; O 1.27 -0.19 3.16; O 1.98 2.07 -1.97; In 3.04 0.30 1.71", "imaginary_wavenumber_cm⁻¹": 1019}, "end": {"hydrogen_is": "a hydroxyl", "hydrogen": [{"nearest_O_Å": 0.975, "next_O_Å": 2.73, "between_those_O_Å": 2.77, "nearest_O's_metals": "In at 2.22 Å (6 O), Ta at 2.45 Å (5 O), In at 2.53 Å (6 O)", "Bader_charge_e": 0.5}], "trapped_electrons": {"of_the_highest_filled_level": "In with 3 O has 25% (and gains 0.97 e), Ta with 5 O has 8% (and gains 0.25 e)", "closest_of_those_metals": "In–Ta at 3.05 Å, against 3.65 in the perfect film"}}, "end_over_the_start_eV": {"r²SCAN": 0.61, "HSE06": 0.65, "DD-PBE0": 0.64, "HISS": 0.92}, "barrier_eV": {"r²SCAN": 1.46, "HSE06": 1.62, "DD-PBE0": 1.62, "HISS": 1.94, "HSE06, relaxed": 1.58}, "barrier's_range_across_methods": {"eV": 0.49, "percent_of_their_mean": 30}, "zero-point_change_eV": -0.11, "rates": {"100 °C": {"prefactor_THz": 12000.0, "log10_of_the_rate_per_second": {"r²SCAN": -3.6, "HSE06": -5.8, "DD-PBE0": -5.7, "HISS": -10.2, "HSE06, relaxed": -5.3}, "range_in_decades": 6.6, "H's_rate_over_D's": 2.2}, "250 °C": {"prefactor_THz": 5700.0, "log10_of_the_rate_per_second": {"r²SCAN": 1.7, "HSE06": 0.1, "DD-PBE0": 0.2, "HISS": -3.0, "HSE06, relaxed": 0.5}, "range_in_decades": 4.7, "H's_rate_over_D's": 1.7}, "400 °C": {"prefactor_THz": 4200.0, "log10_of_the_rate_per_second": {"r²SCAN": 4.7, "HSE06": 3.5, "DD-PBE0": 3.5, "HISS": 1.1, "HSE06, relaxed": 3.8}, "range_in_decades": 3.6, "H's_rate_over_D's": 1.5}}, "notes": ["At the end, relaxing in HSE06 led to another structure, with a move of 1.1 Å, so that has no value.", "Its prefactor is unusually large, as the modes are much softer at the saddle. The harmonic rate may be too high."]}, {"hop": "from H on metal to a hydroxyl", "saddles_on_the_way": 1, "H_moves_Å": [3.1], "film's_change": {"furthest_move": "Ta by 0.34 Å"}, "saddle": {"its_unstable_mode_moves_most": "H", "hydrogen": [{"nearest_O_Å": 1.494, "its_metals": "In at 1.82 Å (4 O)", "Bader_charge_e": 0.03}], "atoms_within_3.5_Å_of_the_moving_H_xyz": "H 0.00 0.00 0.00; O -1.27 0.78 -0.07; In 1.41 0.39 -1.08; O 0.72 1.92 1.73; Ta -1.24 1.83 1.52; O -0.18 0.96 -2.70; O 0.12 -2.96 -0.25; In -2.08 0.16 -2.20; In 2.48 0.74 1.69; O 1.40 2.58 -1.04; O -1.74 0.50 2.68; O -1.75 -1.97 -1.98", "imaginary_wavenumber_cm⁻¹": 1132}, "end": {"hydrogen_is": "a hydroxyl", "hydrogen": [{"nearest_O_Å": 0.969, "next_O_Å": 2.29, "between_those_O_Å": 2.65, "nearest_O's_metals": "Ta at 2.10 Å (6 O), In at 2.53 Å (6 O), In at 2.62 Å (5 O)", "Bader_charge_e": 0.59}], "trapped_electrons": {"of_the_highest_filled_level": "In with 5 O has 18% (and gains 0.61 e), In with 5 O has 17% (and gains 0.52 e)", "closest_of_those_metals": "In–In at 2.75 Å, against 3.03 in the perfect film"}}, "end_over_the_start_eV": {"r²SCAN": -0.05, "HSE06": -0.23, "DD-PBE0": -0.22, "HISS": -0.19, "HSE06, relaxed": -0.24}, "barrier_eV": {"r²SCAN": 1.48, "HSE06": 1.43, "DD-PBE0": 1.44, "HISS": 1.49, "HSE06, relaxed": 1.45}, "barrier's_range_across_methods": {"eV": 0.07, "percent_of_their_mean": 5}, "zero-point_change_eV": -0.01, "rates": {"100 °C": {"prefactor_THz": 60.0, "log10_of_the_rate_per_second": {"r²SCAN": -6.2, "HSE06": -5.5, "DD-PBE0": -5.6, "HISS": -6.4, "HSE06, relaxed": -5.7}, "range_in_decades": 0.9, "H's_rate_over_D's": 2.4}, "250 °C": {"prefactor_THz": 39.0, "log10_of_the_rate_per_second": {"r²SCAN": -0.7, "HSE06": -0.1, "DD-PBE0": -0.2, "HISS": -0.8, "HSE06, relaxed": -0.3}, "range_in_decades": 0.6, "H's_rate_over_D's": 1.7}, "400 °C": {"prefactor_THz": 34.0, "log10_of_the_rate_per_second": {"r²SCAN": 2.5, "HSE06": 2.9, "DD-PBE0": 2.8, "HISS": 2.4, "HSE06, relaxed": 2.7}, "range_in_decades": 0.5, "H's_rate_over_D's": 1.6}}}]}], "note_on_the_runs": "A run of rough relaxations has up to four, with the time of all and the steps of the longest.", "run_times": ["rough r²SCAN relaxations of a search, in our DFT code, 9 runs (160 atoms): 687 to 2,529 s each on 4 vCPUs (AMD EPYC, Intel Xeon).", "rough r²SCAN bands, with their saddles and descents, in our DFT code, 29 runs (160 atoms): 359 to 7,371 s each on 4 vCPUs (AMD EPYC, Intel Xeon).", "r²SCAN saddle search and single point, in our DFT code, 4 runs (160 atoms): 399 to 1,192 s each on 8 vCPUs (AMD EPYC 9755, Intel Xeon).", "single points in HSE06, DD-PBE0, HISS, with the search for lower states, in our DFT code, 6 runs (160 atoms): 44 to 56 s each on one H100.", "HSE06 saddle search and single point, in our DFT code, 3 runs (160 atoms): 41 to 78 s each on one H100.", "r²SCAN relaxation and single point, in our DFT code, 3 runs (160 atoms): 321 to 641 s each on 8 vCPUs (AMD EPYC, AMD EPYC 9755, Intel Xeon).", "HSE06 relaxation and single point, in our DFT code, 3 runs (160 atoms): 24 to 34 s each on one H100.", "the whole cell's rough r²SCAN force constants, by finite differences, in our DFT code, 4 runs (160 atoms): 197 to 213 s each on one H100."]}